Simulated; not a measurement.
{"formula": "MgS2O6F2", "space_group": "P-3", "property": "phonon spectrum", "method": {"name": "harmonic phonons by finite displacements in r²SCAN+rVV10", "program": "The DFT code for the forces and phonopy 4.13 for the interpolation, with our own scripts for the force constants and sums", "known_error": "In our tests of r²SCAN on insulators without moments, the highest optical frequency at Γ, without any longitudinal shift, was typically 1.3% from the measured one (91 crystals) and the entropy at 298 K 1.2% (62), with nine in ten within about 6 and 4%, but one soft polar mode was 30% too low."}, "notes": ["The force constants are from frozen waves at 4 distinct wavevectors, on a superlattice that is at least 10 Å across.", "The LO–TO splitting is from Born charges and ε∞ found by perturbation theory with r²SCAN.", "The optical frequencies at Γ are without the shift of the longitudinal modes.", "The sums over the modes are given whether or not the crystal survives to each temperature, and leave out anharmonicity and thermal expansion.", "An instability between the calculated wavevectors could be missed, as could a weak one to a uniform strain.", "The Debye temperature is that of a Debye spectrum with the same mean frequency, and can lie far from the usual one, which rests on the sound waves.", "The dispersion's lines are in the reciprocal axes of the conventional cell, and run from Γ up to the wave that doubles the primitive cell. A point with * is interpolated, which is least sure for the lowest branches, and can make a real mode imaginary. At ζ = 0 the longitudinal modes have their shift for that direction.", "The remaining notes are on the crystal's structure and ground state.", "The gap in r²SCAN+rVV10 is typically 20 to 30% too narrow, by our tests."], "caution": "Some of these results are doubtful; see the notes after them.", "structure": {"cell": {"a": 5.038, "c": 6.515}, "sites": [["Mg", "1a", 0, 0, 0], ["S", "2d", "1/3", "2/3", 0.2345], ["O", "6g", 0.0851, 0.3654, 0.1827], ["F", "2d", "1/3", "2/3", 0.4734]], "relaxed_in": "r²SCAN+rVV10", "starting_structure": "a guess, made by putting other elements into another crystal's structure, and relaxing or resizing it with learned potentials"}, "values": {"has_imaginary_modes": false, "highest_frequency_cm-1": 1371, "optical_frequencies_at_gamma_cm-1": [97, 97, 129, 129, 147, 160, 160, 174, 234, 308, 308, 367, 424, 424, 429, 429, 549, 561, 601, 601, 612, 612, 808, 844, 1114, 1138, 1270, 1270, 1280, 1280], "highest_longitudinal_frequency_at_gamma_cm-1": 1371, "frequencies_at_zone_boundary_cm-1": {"A": [45, 45, 56, 94, 94, 140, 140, 143, 143, 146, 178, 225, 311, 311, 400, 424, 424, 427, 427, 565, 568, 601, 601, 612, 612, 846, 866, 1140, 1149, 1271, 1271, 1279, 1279], "L": [62, 83, 100, 113, 126, 127, 133, 165, 169, 174, 180, 215, 295, 305, 376, 415, 427, 430, 436, 554, 556, 600, 606, 617, 618, 824, 826, 1118, 1119, 1272, 1296, 1306, 1353], "M": [63, 95, 101, 110, 122, 129, 133, 164, 166, 177, 181, 210, 294, 308, 385, 411, 427, 429, 438, 553, 556, 599, 609, 618, 621, 812, 829, 1114, 1122, 1270, 1296, 1304, 1366]}, "dispersion_cm-1": {"(ζ, 0, 0)": {"ζ = 0": [0, 0, 0, 97, 97, 129, 132, 147, 160, 160, 174, 234, 308, 356, 367, 424, 429, 429, 442, 549, 561, 601, 601, 612, 624, 809, 844, 1114, 1138, 1270, 1270, 1280, 1371], "ζ = 1/4*": [34, 55, 86, 105, 120, 127, 133, 142, 162, 167, 182, 220, 308, 334, 369, 416, 428, 434, 437, 549, 559, 598, 609, 613, 624, 809, 838, 1113, 1130, 1269, 1286, 1291, 1369], "ζ = 1/2": [63, 95, 101, 110, 122, 129, 133, 164, 166, 177, 181, 210, 294, 308, 385, 411, 427, 429, 438, 553, 556, 599, 609, 618, 621, 812, 829, 1114, 1122, 1270, 1296, 1304, 1366]}, "(ζ, ζ, 0)": {"ζ = 0": [0, 0, 0, 97, 97, 129, 132, 147, 160, 160, 174, 234, 308, 356, 367, 424, 429, 429, 442, 549, 561, 601, 601, 612, 624, 809, 844, 1114, 1138, 1270, 1270, 1280, 1371], "ζ = 1/3*": [61, 110, 110, 122, 122, 137, 145, 145, 153, 185, 187, 187, 295, 346, 346, 420, 424, 424, 435, 555, 555, 601, 613, 619, 619, 819, 819, 1118, 1118, 1288, 1297, 1297, 1359], "ζ = 1/2": [63, 95, 101, 110, 122, 129, 133, 164, 166, 177, 181, 210, 294, 308, 385, 411, 427, 429, 438, 553, 556, 599, 609, 618, 621, 812, 829, 1114, 1122, 1270, 1296, 1304, 1366]}, "(0, 0, ζ)": {"ζ = 0": [0, 0, 0, 97, 97, 129, 129, 147, 160, 160, 177, 234, 308, 308, 399, 424, 424, 429, 429, 561, 572, 601, 601, 612, 612, 844, 867, 1138, 1151, 1270, 1270, 1280, 1280], "ζ = 1/4*": [30, 30, 39, 96, 96, 132, 132, 146, 154, 154, 177, 230, 309, 309, 399, 424, 424, 428, 428, 563, 571, 601, 601, 612, 612, 845, 867, 1139, 1150, 1271, 1271, 1280, 1280], "ζ = 1/2": [45, 45, 56, 94, 94, 140, 140, 143, 143, 146, 178, 225, 311, 311, 400, 424, 424, 427, 427, 565, 568, 601, 601, 612, 612, 846, 866, 1140, 1149, 1271, 1271, 1279, 1279]}}, "density_of_states": {"bin_width_cm-1": 100, "percent_of_modes": [7, 26, 4, 8, 12, 7, 11, 0, 6, 0, 0, 6, 8, 5]}, "mean_frequency_cm-1": 514, "mean_frequency_by_element_cm-1": {"Mg": 319, "S": 701, "O": 534, "F": 364}, "debye_temperature_of_the_mean_frequency_K": 986, "widest_gap_cm-1": 246, "branch_groups": [{"branches": 12, "range_cm-1": [0, 234], "kinetic_energy_percent": {"O": 56, "F": 24, "S": 16}}, {"branches": 3, "range_cm-1": [294, 400], "kinetic_energy_percent": {"Mg": 73, "F": 13, "O": 12}}, {"branches": 4, "range_cm-1": [411, 442], "kinetic_energy_percent": {"O": 73, "F": 20}}, {"branches": 2, "range_cm-1": [548, 572], "kinetic_energy_percent": {"O": 59, "F": 26, "S": 15}}, {"branches": 4, "range_cm-1": [598, 626], "kinetic_energy_percent": {"O": 65, "S": 23}}, {"branches": 2, "range_cm-1": [808, 867], "kinetic_energy_percent": {"F": 51, "S": 40}}, {"branches": 2, "range_cm-1": [1113, 1151], "kinetic_energy_percent": {"O": 88, "S": 12}}, {"branches": 4, "range_cm-1": [1269, 1371], "kinetic_energy_percent": {"O": 56, "S": 44}}], "zero_point_energy_meV_per_atom": 95.6, "vibrational_free_energy_meV_per_atom": {"50 K": 95, "100 K": 93, "200 K": 84, "298 K": 69, "600 K": -9, "1000 K": -164}, "vibrational_entropy_J_per_K_mol_atoms": {"50 K": 1.7, "100 K": 5.4, "200 K": 12.3, "298 K": 18.0, "600 K": 31.1, "1000 K": 42.5}, "isochoric_heat_capacity_J_per_K_mol_atoms": {"50 K": 3.4, "100 K": 7.4, "200 K": 12.6, "298 K": 16.0, "600 K": 21.1, "1000 K": 23.3}, "isochoric_specific_heat_at_298_K_J_per_g_K": 0.791, "mean_on_site_force_constant_N_per_m": {"Mg": 167, "S": 1355, "O": 430, "F": 230}, "rms_displacement_along_one_axis_at_298_K_Å": {"Mg": 0.116, "S": 0.112, "O": 0.137, "F": 0.152}, "rms_displacement_along_one_axis_at_0_K_Å": {"Mg": 0.055, "S": 0.046, "O": 0.066, "F": 0.07}, "rms_displacement_by_axis_at_298_K_Å": {"Mg": {"c": 0.141, "perpendicular to c": 0.102}, "S": {"c": 0.124, "perpendicular to c": 0.105}, "O": {"c": 0.161, "perpendicular to c": 0.123}, "F": {"c": 0.127, "perpendicular to c": 0.164}}}, "ground_state": {"method": "r²SCAN+rVV10", "program": "dft", "energy_above_hull_meV_per_atom": 0, "magnetic_order": "none"}, "notes_on_the_results": {"notes": ["The zone's boundary is listed only where a wave doubles the cell. The softest mode there has 50% of its kinetic energy on O, 30% on S and 11% on Mg, and moves the atoms mostly perpendicular to c.", "The displacements are rough, since they rest on long waves that slide layers, chains or molecules past one another."]}, "run_times": {"this_property": ["r²SCAN+rVV10 single point, 13 runs (11 atoms, 96 k-points): 8 to 15 s each on 4 vCPUs (AMD EPYC), summing to 2.8 min.", "r²SCAN+rVV10 single point, 42 runs (22 atoms, 48 k-points): 7 to 13 s each on 16 vCPUs (AMD EPYC), summing to 6.8 min.", "r²SCAN DFPT permittivity and Born charges with their ground state (11 atoms, 81 k-points, further k-points of its own for the field's response): 8 s on 16 vCPUs (AMD EPYC).", "phonopy, phonon spectrum and thermal properties from given force constants (11 atoms): 12 s on 4 vCPUs (Intel Xeon).", "phonopy, phonon density of states from given force constants (11 atoms): 6 s on 4 vCPUs (Intel Xeon).", "phonopy, phonon dispersion from given force constants (11 atoms): 1 s on 4 vCPUs (Intel Xeon).", "Together these used 2.1 vCPU-hours."]}}